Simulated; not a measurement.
{"material": "amorphous Si₅₀Sr₄₁Ti₉ oxide", "family": "silicate, aluminate and oxynitride glasses", "design": {"Al": 0, "Mg": 0, "Sr": 41, "La": 0, "Y": 0, "Sc": 0, "Ta": 0, "Ti": 9, "nitrogen": 0}, "nominal_atomic_percent": {"Si": 19.3, "Sr": 15.83, "Ti": 3.48, "O": 61.39}, "method": "One small cell of this glass, which a learned potential quenched from the melt. r²SCAN in the DFT code relaxed the atoms without spin, in a cell whose volume the potential had set, and HSE06 was run on the result. A gap lies between a cell's highest filled and lowest empty levels at Γ, so tail and defect states count. The formation energy is from the elements' crystals and O₂ and N₂ molecules, with no correction. The quench is many orders of magnitude faster than any real melt's, and the glass has no hydrogen or pores, so a deposited film may be denser or lighter. This composition may crystallise or unmix when it is really melted.", "check_against_measurements": "None of these values has been checked against measurements.", "atoms_in_the_cell": {"O": 49, "Si": 15, "Sr": 13, "Ti": 3}, "shows_crystalline_order": false, "formation_energy_ev_per_atom": -3.144, "r2scan_gap_ev": 2.795, "hse06_gap_ev": 4.161, "relaxation": {"converged": true, "steps": 11, "energy_change_ev": -0.142, "largest_force_left_ev_per_angstrom": 0.042}, "structure_from_the_learned_potential": {"cubic_cell_side_angstrom": 10.61, "positions_angstrom": {"O": [[9.364, 6.558, 8.749], [5.529, 2.265, 4.236], [8.646, 10.58, 8.719], [9.262, 2.971, 9.586], [7.073, 4.018, 8.946], [9.369, 4.334, 7.229], [4.533, 9.895, 6.006], [5.357, 1.742, 6.834], [0.883, 1.987, 8.588], [7.528, 6.085, 2.052], [5.987, 8.374, 2.402], [5.038, 0.413, 0.822], [7.393, 7.201, 4.428], [3.779, 2.256, 9.94], [2.331, 0.881, 6.216], [8.683, 8.344, 2.451], [6.676, 6.382, 8.177], [7.597, 7.916, 10.098], [3.202, 6.655, 6.23], [1.501, 6.863, 8.353], [9.756, 10.232, 6.392], [3.989, 7.584, 8.63], [10.307, 9.257, 0.602], [2.677, 10.342, 10.489], [8.123, 0.224, 1.485], [4.491, 4.758, 8.276], [7.946, 2.271, 7.333], [2.838, 1.581, 1.75], [2.184, 4.264, 1.894], [10.272, 10.327, 2.978], [8.422, 2.445, 4.631], [5.248, 4.66, 3.019], [1.945, 5.827, 4.087], [5.544, 5.472, 10.55], [2.25, 9.0, 7.056], [5.631, 10.255, 8.502], [7.938, 8.406, 7.355], [2.326, 9.435, 4.46], [7.078, 10.56, 6.279], [0.599, 2.553, 0.659], [10.344, 5.248, 2.67], [1.533, 4.559, 6.491], [10.339, 6.595, 6.114], [1.613, 6.796, 1.577], [7.131, 3.24, 1.297], [0.766, 4.537, 9.426], [0.852, 2.469, 3.334], [3.787, 4.241, 5.184], [6.446, 4.215, 5.46]], "Si": [[1.325, 5.544, 2.584], [2.839, 10.03, 5.85], [0.322, 3.01, 9.678], [3.591, 1.02, 0.319], [8.455, 3.488, 8.245], [9.31, 9.758, 1.793], [7.273, 7.534, 2.85], [2.563, 5.303, 5.495], [5.56, 0.162, 7.009], [8.399, 10.031, 7.25], [5.871, 5.136, 8.949], [7.956, 7.37, 8.653], [1.656, 2.693, 1.979], [5.19, 3.855, 4.42], [2.772, 7.529, 7.609]], "Sr": [[10.544, 8.65, 4.853], [3.23, 2.732, 7.653], [6.039, 0.192, 2.921], [0.147, 1.908, 5.756], [8.809, 5.194, 4.719], [9.226, 2.293, 2.298], [5.725, 7.444, 6.145], [0.591, 10.206, 8.992], [2.871, 5.539, 10.179], [6.945, 1.32, 9.951], [5.308, 8.711, 10.36], [9.701, 6.795, 0.651], [1.841, 9.476, 2.017]], "Ti": [[6.98, 2.36, 5.707], [6.33, 4.759, 1.521], [0.111, 5.737, 7.574]]}}, "structure_relaxed_by_dft": {"cubic_cell_side_angstrom": 10.61, "positions_angstrom": {"O": [[9.424, 6.614, 8.767], [5.582, 2.307, 4.186], [8.647, 10.563, 8.696], [9.259, 2.913, 9.593], [7.101, 4.008, 9.022], [9.362, 4.361, 7.285], [4.534, 9.851, 6.026], [5.35, 1.726, 6.739], [0.867, 1.945, 8.566], [7.521, 6.125, 2.075], [5.996, 8.43, 2.37], [5.025, 0.507, 0.754], [7.352, 7.222, 4.436], [3.626, 2.427, 10.022], [2.324, 0.818, 6.274], [8.688, 8.364, 2.487], [6.738, 6.349, 8.19], [7.603, 7.926, 10.102], [3.21, 6.596, 6.195], [1.605, 6.758, 8.367], [9.753, 10.2, 6.366], [4.102, 7.64, 8.463], [10.281, 9.281, 0.61], [2.664, 10.428, 10.471], [8.097, 0.229, 1.5], [4.555, 4.726, 8.26], [7.902, 2.294, 7.343], [2.824, 1.584, 1.795], [2.129, 4.257, 1.864], [10.257, 10.36, 2.981], [8.43, 2.483, 4.68], [5.209, 4.724, 3.019], [1.954, 5.775, 4.07], [5.554, 5.492, 10.542], [2.212, 8.916, 6.997], [5.619, 10.329, 8.502], [7.955, 8.383, 7.366], [2.356, 9.445, 4.419], [7.087, 10.528, 6.275], [0.589, 2.492, 0.662], [10.33, 5.283, 2.713], [1.534, 4.515, 6.49], [10.38, 6.575, 6.141], [1.592, 6.809, 1.593], [7.159, 3.345, 1.366], [0.761, 4.483, 9.428], [0.813, 2.485, 3.337], [3.769, 4.176, 5.168], [6.416, 4.26, 5.446]], "Si": [[1.309, 5.549, 2.576], [2.843, 9.986, 5.846], [0.32, 2.954, 9.679], [3.555, 1.11, 0.319], [8.453, 3.477, 8.278], [9.296, 9.778, 1.807], [7.258, 7.583, 2.865], [2.555, 5.252, 5.476], [5.575, 0.155, 6.985], [8.402, 10.003, 7.232], [5.907, 5.128, 8.955], [7.983, 7.372, 8.673], [1.631, 2.682, 1.99], [5.173, 3.865, 4.388], [2.806, 7.483, 7.565]], "Sr": [[10.576, 8.639, 4.822], [3.241, 2.696, 7.644], [5.941, 0.221, 2.887], [0.174, 1.881, 5.778], [8.807, 5.221, 4.738], [9.21, 2.296, 2.337], [5.717, 7.414, 6.213], [0.59, 10.177, 8.972], [2.918, 5.29, 10.186], [7.022, 1.269, 9.966], [5.288, 8.746, 10.308], [9.705, 6.801, 0.667], [1.813, 9.531, 1.99]], "Ti": [[6.966, 2.44, 5.709], [6.322, 4.826, 1.539], [0.135, 5.725, 7.614]]}}, "run_times": ["a learned potential's quench at 7 K/ps in LAMMPS, 4 melts to a run, 4 runs (399 atoms): 3,502 to 3,577 s each on 4 vCPUs (AMD EPYC).", "a learned potential's quench of 6 small cells in LAMMPS (80 atoms): 230 s on 4 vCPUs (AMD EPYC).", "r²SCAN relaxation, 6 runs (78 to 80 atoms): 44 to 105 s each on 16 vCPUs (AMD EPYC, Intel Xeon).", "r²SCAN single point, 6 runs (78 to 80 atoms): 7 to 32 s each on 16 vCPUs (AMD EPYC, Intel Xeon).", "HSE06 single point, 6 runs (78 to 80 atoms): 30 to 125 s each on 16 vCPUs (AMD EPYC, Intel Xeon)."]}